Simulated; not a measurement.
{"material": "amorphous As₂₀Ge₁₂Si₉Se₃₉.₅Te₁₉.₅", "family": "chalcogenide glasses", "design": {"Ge": 12, "As": 20, "Sb": 0, "Si": 9, "Ga": 0, "chalcogens": {"Se": 67, "Te": 33}}, "nominal_atomic_percent": {"As": 20, "Ge": 12, "Si": 9, "Se": 39.53, "Te": 19.47}, "method": "One small cell of this glass, which a learned potential quenched from the melt. r²SCAN-D3 in the DFT code relaxed the atoms without spin, in a cell whose volume the potential had set, and HSE06 was run on the result. A gap lies between a cell's highest filled and lowest empty levels at Γ. The gap without tail states leaves about four orbitals per hundred atoms out of each band. The formation energy is from the elements' crystals, with no correction. The quench is many orders of magnitude faster than any real melt's, and the glass has no hydrogen or pores, so a deposited film may be denser or lighter. This composition may crystallise or unmix when it is really melted. In tests r²SCAN-D3 lowered the potential's resting cells by 20 to 75 meV/atom, so the potential's structures are approximate.", "check_against_measurements": "None of these values has been checked against measurements.", "atoms_in_the_cell": {"As": 16, "Ge": 10, "Se": 32, "Si": 7, "Te": 16}, "shows_crystalline_order": false, "formation_energy_ev_per_atom": -0.109, "r2scan_gap_ev": 1.014, "r2scan_gap_without_tail_states_ev": 1.5, "hse06_gap_ev": 1.416, "hse06_gap_without_tail_states_ev": 1.958, "relaxation": {"converged": true, "steps": 12, "energy_change_ev": -1.503, "largest_force_left_ev_per_angstrom": 0.061}, "structure_from_the_learned_potential": {"cubic_cell_side_angstrom": 13.758, "positions_angstrom": {"As": [[11.551, 8.611, 5.723], [2.528, 9.779, 10.919], [5.497, 12.322, 12.969], [12.744, 3.706, 9.494], [0.176, 11.855, 1.662], [7.214, 10.617, 2.197], [0.702, 6.159, 6.704], [8.36, 4.797, 9.149], [9.124, 9.984, 3.61], [0.03, 13.751, 0.043], [2.659, 13.355, 3.702], [2.567, 11.806, 5.633], [2.66, 11.683, 1.842], [3.027, 2.052, 6.18], [3.29, 13.238, 13.738], [5.978, 8.728, 10.995]], "Ge": [[10.213, 8.42, 1.814], [0.735, 3.909, 7.698], [12.743, 5.759, 11.065], [12.918, 0.07, 10.337], [11.374, 4.123, 0.444], [7.797, 3.21, 6.05], [4.205, 6.498, 3.518], [1.599, 7.12, 8.816], [4.019, 4.993, 0.358], [9.306, 5.424, 12.397]], "Se": [[6.502, 3.913, 7.937], [11.223, 9.974, 0.113], [6.291, 6.979, 2.477], [13.413, 9.936, 6.462], [11.234, 10.511, 9.248], [3.233, 5.963, 10.172], [6.216, 4.001, 0.558], [7.982, 8.616, 5.268], [8.514, 12.392, 1.14], [10.56, 0.434, 10.44], [4.521, 0.959, 1.438], [2.984, 4.749, 2.495], [0.216, 2.166, 10.878], [7.725, 9.036, 0.358], [2.99, 3.372, 8.223], [3.821, 7.339, 13.669], [10.287, 3.278, 12.234], [13.591, 12.215, 11.943], [10.642, 6.971, 11.236], [0.61, 2.297, 5.932], [13.734, 7.833, 10.38], [8.739, 5.031, 4.779], [8.06, 12.468, 8.351], [3.185, 3.336, 12.609], [9.662, 1.966, 6.917], [13.69, 13.146, 8.181], [8.432, 11.104, 11.343], [10.863, 12.387, 5.779], [11.45, 0.469, 0.508], [11.773, 2.349, 1.955], [5.142, 5.962, 5.629], [9.546, 5.634, 1.038]], "Si": [[9.058, 13.542, 6.604], [3.803, 7.774, 11.425], [9.145, 10.734, 13.462], [9.786, 12.156, 9.831], [7.08, 6.592, 4.577], [5.045, 2.269, 13.411], [12.184, 11.594, 7.486]], "Te": [[2.748, 9.405, 8.322], [12.749, 5.169, 3.419], [11.915, 6.433, 7.195], [0.067, 13.469, 3.704], [7.34, 13.195, 4.751], [6.967, 5.479, 11.286], [13.584, 5.276, 13.502], [6.248, 1.915, 4.43], [3.684, 13.484, 7.3], [8.556, 7.271, 8.207], [12.691, 7.863, 3.331], [4.787, 11.197, 10.674], [6.002, 8.347, 8.423], [6.242, 0.825, 11.759], [4.543, 10.238, 4.825], [2.626, 8.544, 3.796]]}}, "structure_relaxed_by_dft": {"cubic_cell_side_angstrom": 13.758, "positions_angstrom": {"As": [[11.409, 8.542, 5.879], [2.537, 9.661, 11.177], [5.502, 12.437, 12.997], [12.913, 3.714, 9.481], [0.222, 11.829, 1.563], [6.933, 10.93, 2.061], [0.86, 6.193, 6.743], [8.685, 4.844, 9.053], [8.789, 10.324, 3.535], [0.063, 0.062, 0.061], [2.662, 13.372, 3.7], [2.667, 11.857, 5.648], [2.737, 11.672, 1.884], [2.939, 2.056, 6.018], [3.302, 13.273, 0.048], [6.079, 8.283, 11.031]], "Ge": [[9.653, 8.423, 1.962], [0.899, 3.942, 7.736], [12.923, 5.626, 11.293], [12.938, 0.069, 10.206], [11.458, 4.053, 0.585], [7.998, 3.29, 5.862], [4.308, 6.602, 3.649], [1.514, 7.185, 8.918], [3.884, 4.972, 0.549], [9.466, 5.056, 12.338]], "Se": [[6.869, 3.805, 7.869], [10.918, 9.632, 0.116], [6.33, 7.069, 2.468], [13.338, 9.918, 6.326], [11.061, 10.563, 9.141], [3.045, 5.85, 10.237], [6.117, 4.108, 0.546], [8.048, 8.748, 5.266], [8.643, 12.438, 1.177], [10.619, 0.554, 9.997], [4.683, 0.926, 1.445], [3.005, 4.83, 2.744], [0.377, 2.049, 10.713], [7.257, 9.387, 0.156], [3.24, 3.444, 7.984], [3.53, 7.261, 13.744], [10.698, 3.03, 12.306], [13.423, 12.306, 11.975], [10.707, 6.604, 11.077], [0.486, 2.39, 5.981], [13.644, 7.851, 10.465], [8.952, 5.183, 4.72], [7.956, 12.785, 8.255], [2.971, 3.32, 12.883], [9.926, 1.945, 6.279], [0.031, 12.992, 8.123], [8.379, 11.231, 11.271], [10.793, 12.263, 5.706], [11.526, 0.454, 0.736], [11.833, 2.301, 2.153], [5.367, 5.946, 5.67], [9.479, 5.372, 0.929]], "Si": [[9.05, 13.591, 6.4], [3.799, 7.606, 11.481], [9.034, 10.746, 13.435], [9.681, 12.278, 9.691], [7.244, 6.713, 4.552], [4.968, 2.318, 13.418], [12.168, 11.56, 7.423]], "Te": [[2.687, 9.471, 8.581], [12.882, 5.486, 3.359], [12.033, 6.262, 7.029], [0.034, 13.332, 3.697], [7.284, 13.267, 4.594], [7.139, 4.892, 11.178], [13.507, 5.588, 0.218], [6.117, 2.065, 4.596], [3.651, 13.614, 7.331], [8.629, 7.37, 8.328], [12.208, 8.134, 3.316], [4.948, 10.881, 10.879], [5.975, 7.991, 8.476], [5.919, 0.906, 11.557], [4.684, 10.289, 4.989], [2.705, 8.591, 3.986]]}}, "run_times": ["a learned potential's quench at 0.5 K/ps in LAMMPS, 4 melts to a run, 4 runs (400 atoms): 5,273 to 7,049 s each on 4 vCPUs (AMD EPYC).", "a learned potential's quench of 6 small cells in LAMMPS (81 atoms): 262 s on 4 vCPUs (AMD EPYC).", "r²SCAN-D3 relaxation, 6 runs (78 to 82 atoms): 150 to 410 s each on 16 vCPUs (Intel Xeon).", "r²SCAN-D3 single point, 6 runs (78 to 82 atoms): 10 to 32 s each on 16 vCPUs (AMD EPYC, Intel Xeon).", "HSE06 single point, 6 runs (78 to 82 atoms): 28 to 80 s each on 16 vCPUs (AMD EPYC, Intel Xeon)."]}